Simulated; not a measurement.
{"formula": "FrTa(AsO4)2", "space_group": "C2/m", "property": "lattice thermal conductivity", "of": {"temperature_K": 300}, "method": {"name": "harmonic phonons by finite displacements in r²SCAN", "program": "Our DFT code for the forces and phonopy 4.13 for the interpolation, with our own scripts for the force constants and sums", "known_error": "In our tests of r²SCAN, 11 of 136 crystals with a measured structure had an imaginary mode, and in 7 crystals whose lowest mode was at 20i to 73i cm⁻¹, VASP's lay within 9 cm⁻¹ of it."}, "notes": ["Wavevectors q are in the reciprocal axes of the conventional cell.", "The vibrations are calculated without spin–orbit coupling, which can shift them with such heavy atoms.", "The remaining notes are on the crystal's structure and ground state.", "Nearly all the compounds of Fr from which the hull is built are copies of like elements' compounds, so a missing competing phase is likelier than usual.", "In a wide-gap oxide of Ti, V, Nb, Ta, Mo or W, the gap in r²SCAN is typically 0 to 15% below the measured edge of absorption, by our tests."], "values": {"conductivity_W_per_m_K": null}, "structure": {"cell": {"a": 8.839, "b": 5.47, "c": 9.18, "beta": 94.47}, "sites": [["Fr", "2a", 0, 0, 0], ["Ta", "2c", 0, 0, 0.5], ["As", "4i", 0.3643, 0, 0.6882], ["O", "4i", 0.217, 0, 0.5569], ["O", "4i", 0.3188, 0, 0.8564], ["O", "8j", 0.0281, 0.2529, 0.3505]], "relaxed_in": "r²SCAN", "starting_structure": "a guess, made by putting other elements into another crystal's structure, with its cell estimated from like compounds, by learned potentials and a fit to DFT's volumes"}, "ground_state": {"method": "r²SCAN", "program": "our DFT code", "energy_above_hull_meV_per_atom": 0, "magnetic_order": "none"}, "notes_on_the_results": {"notes": ["No conductivity was calculated, since the Boltzmann equation needs every phonon to be real.", "There are imaginary modes at 2 of the 6 wavevectors that were calculated. The lowest calculated mode is 29i cm⁻¹ at q = (1, 0, 1/2). It has 93% of its kinetic energy on O. O moves furthest. So the crystal would distort at 0 K, unless zero-point motion prevents it. Heat can make such a structure stable, which harmonic phonons can't show. The interpolation between the waves goes down to 40i cm⁻¹, which may be its own error."]}, "run_times": {"this_property": ["Our DFT code, r²SCAN single point, 27 runs (12 atoms, 64 k-points): 34 to 76 s each on 4 vCPUs (Intel Xeon), summing to 30 min.", "Our DFT code, r²SCAN single point, 74 runs (24 atoms, 32 k-points): 15 to 74 s each on 16 vCPUs, summing to 50 min.", "Our DFT code, r²SCAN DFPT permittivity and Born charges with their ground state (12 atoms, 50 k-points, 72-point k-mesh for the field's response in a reduced basis, 256-point k-mesh for the sum of the electric susceptibility): 2.9 min on 16 vCPUs (Intel Xeon).", "phonopy, phonon spectrum and thermal properties from given force constants (12 atoms): 4 s on 4 vCPUs (AMD EPYC).", "phonopy, phonon density of states from given force constants (12 atoms): 3 s on 4 vCPUs (AMD EPYC).", "Together these used 16 vCPU-hours."]}}